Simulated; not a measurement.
{"series": "Wet etching by F⁻ with NH₄⁺, with 3 further water molecules: Si–H, with F or GeH₃ on the centre", "what_changes": "the number of GeH₃ groups on the centre", "about": "These values are gathered from the members' own records, and the series may have further members that aren't given here. A pair of members is compared in the methods that have both. The methods disagree on it if two put it in opposite orders, each by more than any stated margin, and it's otherwise too close to tell if one is within that margin. Signs are counted likewise. A percentage is null where the mean size is within the margin. Agreement between methods doesn't show that they're right.", "quantities": [{"quantity": "the free-energy barrier at 25 °C, in kJ/mol, as the largest rise from the separate reactants, their complex or an intermediate", "methods_and_checks": ["Each cluster is a free molecule, whose name gives the bond that breaks after a dash, or as atoms 1 and 2 of its SMILES, and one step's rate isn't a film's etch rate. The functionals' values are def2-TZVPD single points by PySCF 2.15.1, in SMD water unless another continuum is named, on B3LYP-D4's structures, which a learned potential proposed, and with B3LYP-D4's vibrations. Any CCSD(T) is Psi4 1.11's DLPNO, with MP2's correction to the basis limit and ωB97M-V's solvation. The separate reactants are the cluster alone, and the etchant with its waters, each at 1 mol/L but for water, which is pure. Every method's barrier is along the path whose top is the lowest found by ωB97M-V, though it may start from a minimum beside that path, and every method's highest free energy is on that same path, which needn't be the lowest by the other methods. These calculations missed their check against measurements. ωB97M-V's barriers are 13 kJ/mol (17%) off on average for molecules in water, and order 49 of 53 clearly different pairs rightly, but its differences are about as far off as the measured ones are large. Against films' etch rates it's 27 kJ/mol (30%) off for Si, Ge and their compounds, and 44 (54%) too low for metals' oxides. It orders only 24 of 35 clear pairs of films rightly, and wrongly makes nitride faster than silica in dilute HF, and Ge slower than Si in H₂O₂.", "The etchant's parts start together, and the cost of bringing them together from a dilute bath is left out."], "members": [{"member": "SiF₃–H", "note": "Associative. Its zero leaves out the coming together of F⁻ and NH₄⁺ from a dilute bath, whose free energy is −6 kJ/mol by ωB97M-V at 1 mol/L, from three waters round each.", "ωB97M-V": 67.7, "PBE0-D3(BJ)": 60.6, "r²SCAN-D4": 44.7, "LC-ωPBE-D3(BJ)": 61.7, "CCSD(T)": 78.3, "ωB97M-V in C-PCM": 69.0}, {"member": "Si(GeH₃)₃–H", "note": "Associative. Its zero leaves out the coming together of F⁻ and NH₄⁺ from a dilute bath, whose free energy is −6 kJ/mol by ωB97M-V at 1 mol/L, from three waters round each.", "ωB97M-V": 117.2, "PBE0-D3(BJ)": 111.0, "r²SCAN-D4": 103.2, "LC-ωPBE-D3(BJ)": 123.3, "ωB97M-V in C-PCM": 113.2}], "agreement": {"margin": 4.0, "all methods": {"on_each_member's_sign": {"agree": 2, "disagree": 0}, "on_each_pair's_order": {"agree": 1, "disagree": 0}}, "PBE0-D3(BJ) against ωB97M-V": {"on_each_member's_sign": {"agree": 2, "disagree": 0}, "on_each_pair's_order": {"agree": 1, "disagree": 0}, "mean_difference": -6.65, "mean_absolute_difference_as_percent_of_the_mean_size": 7.2, "mean_absolute_difference_in_changes_between_members_as_percent_of_their_mean_size": 1.8}, "r²SCAN-D4 against ωB97M-V": {"on_each_member's_sign": {"agree": 2, "disagree": 0}, "on_each_pair's_order": {"agree": 1, "disagree": 0}, "mean_difference": -18.5, "mean_absolute_difference_as_percent_of_the_mean_size": 20.0, "mean_absolute_difference_in_changes_between_members_as_percent_of_their_mean_size": 18.2}, "LC-ωPBE-D3(BJ) against ωB97M-V": {"on_each_member's_sign": {"agree": 2, "disagree": 0}, "on_each_pair's_order": {"agree": 1, "disagree": 0}, "mean_difference": 0.05, "mean_absolute_difference_as_percent_of_the_mean_size": 6.5, "mean_absolute_difference_in_changes_between_members_as_percent_of_their_mean_size": 24.4}, "ωB97M-V in C-PCM against ωB97M-V": {"on_each_member's_sign": {"agree": 2, "disagree": 0}, "on_each_pair's_order": {"agree": 1, "disagree": 0}, "mean_difference": -1.35, "mean_absolute_difference_as_percent_of_the_mean_size": 2.9, "mean_absolute_difference_in_changes_between_members_as_percent_of_their_mean_size": 10.7}}}, {"quantity": "the path's highest free energy above the separate reactants at 25 °C, in kJ/mol", "methods_and_checks": ["Each cluster is a free molecule, whose name gives the bond that breaks after a dash, or as atoms 1 and 2 of its SMILES, and one step's rate isn't a film's etch rate. The functionals' values are def2-TZVPD single points by PySCF 2.15.1, in SMD water unless another continuum is named, on B3LYP-D4's structures, which a learned potential proposed, and with B3LYP-D4's vibrations. Any CCSD(T) is Psi4 1.11's DLPNO, with MP2's correction to the basis limit and ωB97M-V's solvation. The separate reactants are the cluster alone, and the etchant with its waters, each at 1 mol/L but for water, which is pure. Every method's barrier is along the path whose top is the lowest found by ωB97M-V, though it may start from a minimum beside that path, and every method's highest free energy is on that same path, which needn't be the lowest by the other methods. These calculations missed their check against measurements. ωB97M-V's barriers are 13 kJ/mol (17%) off on average for molecules in water, and order 49 of 53 clearly different pairs rightly, but its differences are about as far off as the measured ones are large. Against films' etch rates it's 27 kJ/mol (30%) off for Si, Ge and their compounds, and 44 (54%) too low for metals' oxides. It orders only 24 of 35 clear pairs of films rightly, and wrongly makes nitride faster than silica in dilute HF, and Ge slower than Si in H₂O₂.", "The etchant's parts start together, and the cost of bringing them together from a dilute bath is left out."], "members": [{"member": "SiF₃–H", "ωB97M-V": 47.8, "PBE0-D3(BJ)": 43.9, "r²SCAN-D4": 36.2, "LC-ωPBE-D3(BJ)": 48.6, "CCSD(T)": 64.8, "ωB97M-V in C-PCM": 45.7}, {"member": "Si(GeH₃)₃–H", "ωB97M-V": 117.2, "PBE0-D3(BJ)": 111.0, "r²SCAN-D4": 103.2, "LC-ωPBE-D3(BJ)": 123.3, "ωB97M-V in C-PCM": 113.2}], "agreement": {"margin": 4.0, "all methods": {"on_each_member's_sign": {"agree": 2, "disagree": 0}, "on_each_pair's_order": {"agree": 1, "disagree": 0}}, "PBE0-D3(BJ) against ωB97M-V": {"on_each_member's_sign": {"agree": 2, "disagree": 0}, "on_each_pair's_order": {"agree": 1, "disagree": 0}, "mean_difference": -5.05, "mean_absolute_difference_as_percent_of_the_mean_size": 6.1, "mean_absolute_difference_in_changes_between_members_as_percent_of_their_mean_size": 3.3}, "r²SCAN-D4 against ωB97M-V": {"on_each_member's_sign": {"agree": 2, "disagree": 0}, "on_each_pair's_order": {"agree": 1, "disagree": 0}, "mean_difference": -12.8, "mean_absolute_difference_as_percent_of_the_mean_size": 15.5, "mean_absolute_difference_in_changes_between_members_as_percent_of_their_mean_size": 3.5}, "LC-ωPBE-D3(BJ) against ωB97M-V": {"on_each_member's_sign": {"agree": 2, "disagree": 0}, "on_each_pair's_order": {"agree": 1, "disagree": 0}, "mean_difference": 3.45, "mean_absolute_difference_as_percent_of_the_mean_size": 4.2, "mean_absolute_difference_in_changes_between_members_as_percent_of_their_mean_size": 7.6}, "ωB97M-V in C-PCM against ωB97M-V": {"on_each_member's_sign": {"agree": 2, "disagree": 0}, "on_each_pair's_order": {"agree": 1, "disagree": 0}, "mean_difference": -3.05, "mean_absolute_difference_as_percent_of_the_mean_size": 3.7, "mean_absolute_difference_in_changes_between_members_as_percent_of_their_mean_size": 2.7}}}]}